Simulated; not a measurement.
{"formula": "Ba6GaSb2", "space_group": "P-62m", "property": "magnetic ground state among collinear orders", "method": {"name": "r²SCAN+rVV10", "program": "dft", "known_error": "On metals with no moment on V to Ni or in an f shell in our tests, it told rightly whether a magnet has a net moment or is an antiferromagnet in 4 of 7, gave moments to 7 of 18 that have no magnetic order, and made weak magnets' moments several times too large. Its competing phases and elements may have used any of our builds. Put on one zero, their energies agreed within 0.13 meV per atom in nine of ten, but about one magnetic run in fifty ended in another state."}, "notes": ["The moments are spins alone, and a site's is that within a sphere whose radius is about 0.4 of its atom's shortest bond.", "A label such as Ba1 counts that element's sites, in the structure's order.", "The values with spin–orbit coupling rest on a further run, with no atom moved and the spins started along c. All the others leave it out.", "The polarisation is averaged over about 0.1 eV."], "caution": "Some of these results are doubtful; see the notes after them.", "values": {"magnetic_order": "ferromagnetic", "kind_of_order_is_decided_in_this_method": false, "net_moment_μB_per_formula_unit": 0.83, "magnetisation_T": 0.026, "site_moments_μB": {"Ba1": 0.07, "Ba2": 0.04, "Ga": -0.11}, "spin_polarisation_at_fermi_level_percent": 80, "with_spin_orbit": {"net_spin_moment_μB_per_formula_unit": 0.85}, "without_it_on_the_same_k_points": {"net_spin_moment_μB_per_formula_unit": 0.85}, "list_of_orders": [{"order": "parallel spins", "energy_meV_per_magnetic_atom": 0}, {"order": "no moments", "energy_meV_per_magnetic_atom": 10.7}]}, "structure": {"cell": {"a": 9.09, "c": 5.222}, "sites": [["Ba", "3f", 0.4194, 0, 0], ["Ba", "3g", 0.7483, 0, 0.5], ["Ga", "1a", 0, 0, 0], ["Sb", "2d", "1/3", "2/3", 0.5]], "relaxed_in": "r²SCAN+rVV10", "starting_structure": "a guess, made by putting other elements into another crystal's structure, and relaxing or resizing it with learned potentials"}, "ground_state": {"method": "r²SCAN+rVV10", "program": "dft", "energy_above_hull_meV_per_atom": 23}, "notes_on_the_results": {"notes": ["By their coarse meshes of k-points, the list's energies can be several meV off.", "In a separate calculation of its elastic constants at 0 K, a strain lowered the structure's energy, so it came out mechanically unstable. These values are for it undistorted.", "The magnetic order is undecided, since no order with opposed spins was tried. The values are for parallel spins. DFT often gives a metal weak moments that the real one lacks, so this one's may not be real.", "This is the lowest state found from two collinear starts. The list's distances and energies, per magnetic atom, are from rougher runs with fewer k-points, on the structure relaxed from parallel spins. With the two compared states relaxed and with the full k-points, the best other state lies 8.8 meV per magnetic atom higher. The atoms that count as magnetic here are half of the Ba and all of the Ga."]}}